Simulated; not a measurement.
{"property": "nucleation of a metal on a surface: a small cluster, flat against heaped", "metal": "Zn", "atoms": 5, "substrate": "Ir(111)", "series": ["Zn clusters on Ir(111), by the number of atoms", "Clusters of 5 atoms on Ir(111), by the metal", "Clusters of 5 Zn atoms, by the substrate"], "slab": "The slab was cut from the bulk crystal, and its lowest 32 atoms are held. Its cell has 64 atoms.", "method": "Plane-wave PAW DFT, with a dipole correction, a 3×3 k-mesh and 0.15 eV of Gaussian smearing, from which the energies are extrapolated to none. r²SCAN+rVV10 (cutoff 570 eV) chose the structures. RPBE (420 eV) and PBEsol (420 eV) relaxed those again wherever they give a value, with no wider search. Each of these has its own lattice constant. In the DFT code each final energy had a search for lower electronic states with collinear spins, which doesn't try every magnetic order. There is no spin–orbit, zero-point or thermal term, and no vibrations were calculated. The free atom is in each method's lowest state, which needn't be the real atom's.", "search": "The learned potentials PET-MAD-S v1.6.0 and PET-OMat-S v1.0.0 (with D3) relaxed 200 random, grown and altered starts, and any that split or came within 4.3 Å of its periodic image was dropped. r²SCAN+rVV10 at 450 eV on a 2×2 k-mesh shifted off Γ began to relax 13 of their low structures, and went on with 3, of which 3 had the full settings. A potential also chose some of the relaxations' steps, but every structure here ends on DFT's own forces (at most 0.06 eV/Å, or 0.08 in the other relaxed methods).", "definitions": "A cluster is heaped if an atom sits on top of others, or stands over 1.2 Å above one and clearly further from the slab, so an upright one counts. Any other is called flat, and can be tilted, puckered or even three-dimensional. Either may be a saddle. One under which a bond of the slab has parted counts apart, as reacted. Reactions, alloying and defects weren't searched for. But for their difference, the energies are of the lower of flat and heaped, and a positive binding is a gain.", "known_errors": "This method missed our own marks against measurements. In r²SCAN+rVV10, dimers' binding on metals had a median error of 47% (0.09 eV; always guessing the measured median gives 34%), too strong in 6 of 14, with the right sign in 10 of 11 changes over 0.1 eV. Lone atoms' binding, nearly all on metals, had a median error of 26% (0.53 eV; always guessing the measured median gives 15%), too strong in 21 of 26, with the right sign in 48 of 62 changes over 0.1 eV. Whether the flat cluster of six is the lower gave the observed wetting in 50 of 59 pairs, and wrongly said 'wets' in 9 and 'does not wet' in 0, while guessing that metals alone are wetted gets 50. No nitride, silica or passivated face was among these. A search of twice the effort from another seed, on 25 random pairs of this sort, ended over 0.1 eV lower for 8 of 129 structures and as much higher for 1 (by at most 1.2 eV, or 11% of that one's binding against free atoms). It found 6 forms that the first hadn't, and missed 3. With a denser mesh (and a metal one layer thicker) or a wider sheet, the binding per atom of 12 clusters of four against free atoms moved by at most 0.09 eV (2%). Heaped less flat moved by at most 0.11 eV (10% of its mean size), but for one case whose new search missed the lowest heap, by 2.0 eV.", "doubts": ["Some of these results are doubtful; see the notes after them."], "energies_eV": {"heaped less flat, for the whole cluster (positive if flat is lower)": {"r²SCAN+rVV10": 0.62, "RPBE": 0.4, "PBEsol": 0.59}, "binding per atom, against lone adatoms": {"r²SCAN+rVV10": 0.17, "RPBE": 0.08, "PBEsol": 0.15}, "binding of the last atom, against a lone adatom": {"r²SCAN+rVV10": 0.36, "RPBE": 0.18, "PBEsol": 0.34}, "energy per atom over the bulk metal": {"r²SCAN+rVV10": -0.55, "RPBE": -0.51, "PBEsol": -0.5}, "binding per atom, against free atoms": {"r²SCAN+rVV10": 2.24, "RPBE": 1.25, "PBEsol": 2.09}, "binding against two clusters, of 3 and 2 atoms": {"r²SCAN+rVV10": 0.41, "RPBE": 0.22, "PBEsol": 0.39}}, "agreement_on_the_sign": {"heaped less flat, for the whole cluster (positive if flat is lower)": "all 3 methods agree", "binding per atom, against lone adatoms": "all 3 methods agree"}, "structures_in_r²SCAN+rVV10": {"surface_cell_ang": [[10.84, 0.0], [5.42, 9.39]], "flat": {"shape": "planar", "raised_atoms": 0, "distances_between_neighbours_ang": [2.63, 2.63, 2.66, 2.66, 2.68, 2.68, 2.69], "each_atom's_nearest_in_the_slab_ang": ["Ir 2.56, Ir 2.59, Ir 2.61", "Ir 2.54, Ir 2.56, Ir 2.59", "Ir 2.60, Ir 2.60, Ir 2.68", "Ir 2.56, Ir 2.59, Ir 2.61", "Ir 2.54, Ir 2.56, Ir 2.59"], "heights_over_the_clean_slab's_highest_atom_but_H_ang": [2.06, 2.05, 2.12, 2.06, 2.05], "largest_move_of_a_slab_atom_but_H_ang": 0.08, "bader_charge_e": 1.55, "atoms'_Hirshfeld_moments_muB": [0.0, 0.0, 0.0, 0.0, 0.0], "moment_of_the_cell_muB": 0.0, "work_function_eV": 4.53, "binding_within_the_cluster_lifted_off_and_frozen_eV": 0.96, "binding_of_that_frozen_cluster_to_the_slab_eV": 10.24, "distance_to_its_periodic_image_ang": 5.5, "atoms_from_its_middle_ang": ["Zn 1.35 1.38 -0.01", "Zn 2.66 -0.91 -0.02", "Zn 0.00 -0.94 0.05", "Zn -1.35 1.38 -0.01", "Zn -2.66 -0.91 -0.02"], "nearest_slab_atoms_ang": ["Ir -1.35 -1.76 -2.02", "Ir 1.35 -1.76 -2.02", "Ir -2.76 0.68 -2.02", "Ir 2.76 0.68 -2.02", "Ir 0.00 0.67 -2.10", "Ir -4.09 -1.71 -2.03", "Ir 4.09 -1.71 -2.03", "Ir 1.37 3.03 -2.02", "Ir -1.37 3.03 -2.02"]}, "heaped": {"shape": "three-dimensional", "raised_atoms": 1, "distances_between_neighbours_ang": [2.46, 2.46, 2.46, 2.46, 2.75, 2.78, 3.3, 3.32], "each_atom's_nearest_in_the_slab_ang": ["Ir 3.50", "Ir 2.53, Ir 2.57, Ir 2.62", "Ir 2.55, Ir 2.57, Ir 2.61", "Ir 2.53, Ir 2.57, Ir 2.63", "Ir 2.55, Ir 2.57, Ir 2.61"], "heights_over_the_clean_slab's_highest_atom_but_H_ang": [3.25, 2.06, 2.07, 2.06, 2.07], "largest_move_of_a_slab_atom_but_H_ang": 0.06, "bader_charge_e": 1.41, "atoms'_Hirshfeld_moments_muB": [0.0, 0.0, 0.0, 0.0, 0.0], "moment_of_the_cell_muB": 0.0, "work_function_eV": 4.53, "binding_within_the_cluster_lifted_off_and_frozen_eV": 0.97, "binding_of_that_frozen_cluster_to_the_slab_eV": 9.61, "distance_to_its_periodic_image_ang": 6.6, "atoms_from_its_middle_ang": ["Zn 0.01 0.00 0.95", "Zn 0.73 -2.03 -0.24", "Zn -0.75 2.02 -0.23", "Zn 2.13 0.37 -0.24", "Zn -2.12 -0.37 -0.23"], "nearest_slab_atoms_ang": ["Ir 3.41 1.20 -2.26", "Ir 0.66 -3.56 -2.26", "Ir -0.69 3.56 -2.26", "Ir -3.43 -1.19 -2.26", "Ir -2.08 1.20 -2.27", "Ir 2.07 -1.20 -2.28", "Ir -0.71 -1.19 -2.26", "Ir 0.68 1.21 -2.26"]}}, "lone_adatom": {"binding_against_the_free_atom_eV": {"r²SCAN+rVV10": 2.07, "RPBE": 1.17, "PBEsol": 1.94}, "in_r²SCAN+rVV10": {"each_atom's_nearest_in_the_slab_ang": ["Ir 2.52, Ir 2.52, Ir 2.52"], "heights_over_the_clean_slab's_highest_atom_but_H_ang": [1.94], "largest_move_of_a_slab_atom_but_H_ang": 0.07, "bader_charge_e": 0.46, "atoms'_Hirshfeld_moments_muB": [0.0], "moment_of_the_cell_muB": 0.0, "work_function_eV": 5.01}}, "free_atom's_unpaired_electrons": {"r²SCAN+rVV10": 0.0, "RPBE": 0.0, "PBEsol": 0.0}, "bulk_metal_cohesive_energy_eV": {"r²SCAN+rVV10": 1.69, "RPBE": 0.74, "PBEsol": 1.58}, "clean_slab_in_r²SCAN+rVV10": {"work_function_eV": 5.57}, "other_runs": "Those of the lone adatom, the clean slab and the other references are in this pair's record of two atoms, and each smaller cluster's in its own.", "notes_on_the_results": {"doubts": ["With 4 Zn a learned potential gave a lower structure that came too near its periodic image, such as an endless chain, so a larger cell may hold a lower and longer shape."]}, "run_times": ["search for a cluster's structures on the learned potential PET-MAD-S v1.6.0 (69 atoms): 505 s on 8 vCPUs (AMD EPYC).", "search for a cluster's structures on the learned potential PET-OMat-S v1.0.0 (69 atoms): 252 s on 8 vCPUs (AMD EPYC).", "r²SCAN+rVV10 points of a first look at a cluster (first steps chosen on PET-MAD-S v1.6.0, corrected to them), in the DFT code, 8 runs (69 atoms): 17 to 25 s each on one H100.", "r²SCAN+rVV10 points of a first look at a cluster (first steps chosen on PET-OMat-S v1.0.0, corrected to them), in the DFT code, 5 runs (69 atoms): 15 to 17 s each on one H100.", "r²SCAN+rVV10 points that relax a cluster, with the search for lower states (first steps chosen on PET-OMat-S v1.0.0, corrected to them), in the DFT code (69 atoms): 47 s on one H100.", "r²SCAN+rVV10 points that relax a cluster, with the search for lower states (first steps chosen on PET-MAD-S v1.6.0, corrected to them), in the DFT code, 2 runs (69 atoms): 49 s each on one H100.", "RPBE points that relax a cluster, with the search for lower states (first steps chosen on PET-OMat-S v1.0.0, corrected to them), in the DFT code (69 atoms): 26 s on one H100.", "PBEsol points that relax a cluster, with the search for lower states (first steps chosen on PET-OMat-S v1.0.0, corrected to them), in the DFT code (69 atoms): 23 s on one H100.", "r²SCAN+rVV10 single points of a cluster lifted off its slab, with the search for lower states, in the DFT code, 2 runs (5 atoms): 10 s each on one H100.", "RPBE points that relax a cluster, with the search for lower states (first steps chosen on PET-MAD-S v1.6.0, corrected to them), in the DFT code (69 atoms): 59 s on one H100.", "PBEsol points that relax a cluster, with the search for lower states (first steps chosen on PET-MAD-S v1.6.0, corrected to them), in the DFT code (69 atoms): 25 s on one H100."]}